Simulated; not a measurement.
{"reaction": "MoO2Br2 + H2O → MoO(OH)2Br2", "what": "Addition in the gas: the H–OH bond of H2O adds across Mo=O, with OH going to Mo.", "about": "One reaction of two uncharged molecules in the gas. The first is a precursor for atomic layer or chemical vapour deposition, a fragment of one or the product of its earlier exchanges, and the other a co-reactant, etchant, by-product or radical that it may meet. Such reactions run where doses overlap, and are only analogues of those on a surface. The reaction was listed by rule, so the same pair may react faster in another way, and its molecules may never have been made. Each is taken as a monomer, though some, such as BH3 and many of Al's, dimerise. Formulas show which atoms are joined, and no multiple bonds.", "method": {"program": "PySCF 2.15.1, in Gaussian basis sets with density fitting. Elements beyond Kr have scalar-relativistic core potentials, and lighter ones no relativity.", "search": "The learned potential OrbMol-v2 searched each molecule's shapes, conformers and spins. It sought the path from random guesses with the bonds half made, and by drawing the free molecules together, and followed each saddle down on both sides. Isomers of one complex are taken to interconvert freely.", "structures": "The lowest few forms of each molecule and the lowest path's saddles were relaxed in ωB97X-D3(BJ), in def2-TZVP with def2-SVP on C and H. So were that path's intermediates, and the reactants' complex and the deepest one where the potential binds them by over 34 kJ/mol, in one whole spin. That functional also gave the harmonic vibrations (by finite differences), the dipoles, the Mayer bond orders and the Hirshfeld charges, whose free atoms are spherical, spin-restricted Hartree–Fock ones.", "energies": "Single points on those structures in def2-TZVPD, with no counterpoise correction. ωB97M-V is the main method, and each molecule has the spin that is lowest in it. Open shells are unrestricted, and so is a singlet saddle, pair's complex or molecule with a partly filled d shell, where ωB97X-D3(BJ) finds that lower. Those states were tested for stability only in that functional, from which the others start. The d⁰ molecules of Cr, Ru and Os were tested too, unless a doubt says otherwise, but are taken as open shells only where all four functionals prefer that by 8 kJ/mol or more, since exact exchange favours it. Other singlet molecules are restricted and untested. r²SCAN has no exact exchange, and usually puts barriers too low. Spin–orbit coupling is left out, but for the levels of free O, OH and halogen atoms, which are from separate first-order PBE0 runs in our DFT code.", "CCSD(T)": "On restricted Hartree–Fock orbitals with a frozen core, in def2-TZVPP, plus MP2's change on going to def2-QZVPP. It isn't extrapolated to a complete basis. Transition metals' outer s and p shells, and the d shells of Ga to Br and In to I, are correlated in these valence bases with no counterpoise correction, which overbinds their saddles and complexes (by up to 26 kJ/mol, or 39%, in a few tests in MP2).", "thermal_terms": "Ideal gases at 1 bar, of rigid rotors with unscaled harmonic vibrations, each in one conformer. The entropy of modes under about 100 cm⁻¹ is damped by Grimme's formula. All the methods share these terms.", "rates": "Transition-state theory from the free reactants over each saddle, with Eckart's tunnelling. That is in series with their meeting, as hard spheres 5 Å across, and with the products' parting, by detailed balance with such a meeting (or for a single product, with its falling apart at kT/h). They're forward rates, in the limit of high pressure, with any complex in a steady state. An error of 10 kJ/mol changes one eightfold at 300 °C. The shared entropies' error can be tenfold too, and isn't in the spread."}, "known_errors": ["Against measurements on small molecules, ωB97M-V missed three of our five marks. Its reaction enthalpies are off by 7 kJ/mol on average (8%) in 27 cases with no transition metal, which passed, and by 20 (24%) in 14 with one, which missed. Its 16 rates of abstraction are off threefold on average, which passed. Its 12 other rates are off twentyfold, and their changes between like cases by 106%, which missed. The worst are its only two of transition metals: Ti(NMe2)4 with NH3 is ten million times too slow, for no known reason, and Fe(CO)4 with H2, which changes spin, 20,000 times too fast. Its 20 activation energies are off by 7 kJ/mol (42%), which missed. In that order CCSD(T), which lacks that Ti case, is off by 6%, 16%, elevenfold, eightfold and 21%. Four more cases have no calculated rate. Nearly all the rates are of silanes and germanes, and none is of Mo, W, Ru, Rh or Ir, nor of an exchange between centres, a silylation, an addition to an oxo or a transfer of O.", "In 47 random cases with a rate, most of them small, a separate search from other random starts gave one over ten times higher in 1 (2%), by 300,000 times, and over ten times lower in 2.", "DFT refines only the potential's lowest saddle for a stage, unless that fails. "], "molecules": {"MoO2Br2": {"spin": "singlet", "charges_e": ["Mo +0.83"], "dipole_D": 1.25, "symmetry_number": 2}, "H2O": {"spin": "singlet", "reacting_bonds": ["H–O 0.96 Å, order 1.00"], "dipole_D": 2.05, "symmetry_number": 2}, "MoO(OH)2Br2": {"spin": "singlet", "reacting_bonds": ["Mo–O 1.85 Å, order 1.11", "H–O 0.97 Å, order 0.93"], "charges_e": ["Mo +0.88"], "dipole_D": 1.82, "symmetry_number": 1}}, "the_parted_bond_in_the_product": "H–O 4.10 Å, order 0.00", "reaction_enthalpy_at_298_K_kJ_mol": {"ωB97M-V": 2.1, "PW6B95-D3(BJ)": 3.3, "PBE0-D3(BJ)": 0.1, "r²SCAN-D4": -9.3, "CCSD(T)": 20.2, "range": "29.5 kJ/mol, of values near zero", "signs": "differ"}, "of_which_zero_point_kJ_mol": 8.2, "reaction_entropy_at_298_K_J_mol_K": -149.1, "ωB97M-V_reaction_free_energy_at_1_bar_kJ_mol": {"100 °C": 57.8, "200 °C": 72.6, "300 °C": 87.1, "400 °C": 101.4}, "paths": [{"whole_spin": "singlet", "tries": 192, "path": "The lowest found. A lower one may exist.", "stages": [{"saddle_between": "the reactants' complex and the product, by descents in DFT", "imaginary_mode_cm-1": "1433i", "enthalpy_over_the_free_reactants_at_298_K_kJ_mol": {"ωB97M-V": 76.9, "PW6B95-D3(BJ)": 74.4, "PBE0-D3(BJ)": 67.3, "r²SCAN-D4": 56.0, "CCSD(T)": 84.7, "range": "28.7 kJ/mol, 40% of their mean size", "signs": "agree"}, "of_which_zero_point_kJ_mol": -0.5, "entropy_at_298_K_J_mol_K": -152.1, "parting": ["H–O 1.26 Å, order 0.39"], "forming": ["Mo–O 2.10 Å, order 0.67", "H–O 1.18 Å, order 0.51"], "charge_on_the_first_reactants_atoms_e": -0.02, "structure_Å": "Mo 0.00 0.00 0.00; Br -1.81 1.49 -0.45; Br -1.05 -1.91 -1.10; O 1.38 1.11 -0.14; O -0.10 -0.39 1.59; O 1.65 -0.91 -0.92; H 1.94 0.30 -0.80; H 1.53 -1.49 -1.69"}], "lowest_complexes_found": [{"what": "the reactants' complex", "enthalpy_over_the_free_reactants_at_298_K_kJ_mol": {"ωB97M-V": -36.1, "PW6B95-D3(BJ)": -29.5, "PBE0-D3(BJ)": -29.7, "r²SCAN-D4": -31.3, "range": "6.6 kJ/mol, 21% of their mean size", "signs": "agree"}, "entropy_at_298_K_J_mol_K": -134.8, "parting": ["H–O 0.97 Å, order 0.96"], "forming": ["Mo–O 2.40 Å, order 0.24", "H–O 3.53 Å, order 0.00"], "charge_on_the_first_reactants_atoms_e": -0.14}]}], "rates": {"°C": [100, 200, 300, 400], "log10_rate_constant_cm3_per_molecule_and_s": {"ωB97M-V": [-24.4, -22.3, -20.8, -19.7], "PW6B95-D3(BJ)": [-24.1, -22.0, -20.6, -19.5], "PBE0-D3(BJ)": [-23.1, -21.2, -19.9, -19.0], "r²SCAN-D4": [-21.5, -20.0, -18.9, -18.1], "CCSD(T)": [-25.6, -23.2, -21.5, -20.3], "range": [4.1, 3.2, 2.6, 2.2]}, "ωB97M-V_log10_chance_per_collision": [-15.2, -13.1, -11.6, -10.6], "ωB97M-V_limited_at_300_°C_by": "a saddle", "ωB97M-V_tunnelling_factor_at_the_highest_saddle": [4.9, 2.5, 1.8, 1.5]}, "doubts": ["A single product has to lose its energy in collisions, so at a reactor's low pressure the rate can be far lower, or the product may fall apart in another way."], "run_times": ["search over shapes, conformers and spins, with the learned potential OrbMol-v2, 3 runs (3 to 8 atoms): 13 to 40 s each on 4 vCPUs (AMD EPYC, Intel Xeon).", "ωB97X-D3(BJ) relaxations and vibrations, and single points in four functionals, in PySCF, 2 runs (5 to 8 atoms): 280 to 1,322 s each on 8 vCPUs (AMD EPYC).", "ωB97X-D3(BJ) relaxations and vibrations, and single points in four functionals, in PySCF (3 atoms): 18 s on 4 vCPUs (AMD EPYC).", "search for a reaction's path, with the learned potential OrbMol-v2, 2 runs (8 atoms): 141 to 298 s each on 16 vCPUs (AMD EPYC).", "ωB97X-D3(BJ) saddle search and vibrations, and single points in four functionals, in PySCF (8 atoms): 1,572 s on 8 vCPUs (AMD EPYC).", "ωB97X-D3(BJ) relaxation of a complex, its vibrations, and single points in four functionals, in PySCF (8 atoms): 481 s on 8 vCPUs (AMD EPYC).", "CCSD(T) in a triple-zeta basis, and MP2 in that and a quadruple-zeta one, in PySCF, 2 runs (8 atoms): 1,493 to 1,628 s each on 16 vCPUs (AMD EPYC).", "CCSD(T) in a triple-zeta basis, and MP2 in that and a quadruple-zeta one, in PySCF (5 atoms): 796 s on 8 vCPUs (AMD EPYC).", "CCSD(T) in a triple-zeta basis, and MP2 in that and a quadruple-zeta one, in PySCF (3 atoms): 5 s on 4 vCPUs (AMD EPYC)."]}